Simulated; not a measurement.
{"formula": "Ra(PF6)2", "space_group": "P1", "property": "electric field gradients and quadrupole couplings", "method": {"name": "r²SCAN+rVV10", "program": "dft", "known_error": "In our tests on 74 crystals, 83 quadrupole couplings of various elements lay typically 10% from the measured ones, and within 25% four times in five, though small ones can be far off."}, "notes": ["The gradients are for atoms at rest. Vzz is the tensor's principal value of largest size. A site's number counts its element's sites in the structure's order.", "We haven't compared a gradient at Ra with measurement, so the known error doesn't cover it.", "The values leave out spin–orbit coupling.", "The remaining notes are on the crystal's structure and ground state.", "Nearly all the compounds of Ra from which the hull is built are copies of like elements' compounds, so a missing competing phase is likelier than usual.", "The gap of a halide in r²SCAN+rVV10 is typically 25 to 35% too narrow, by our tests."], "values": {"sites": {"Ra": {"Vzz_1e21_V_per_m2": 11.5, "asymmetry": 0.46}, "P1": {"Vzz_1e21_V_per_m2": 0.72, "asymmetry": 0.4}, "P2": {"Vzz_1e21_V_per_m2": 0.71, "asymmetry": 0.47}, "F1": {"Vzz_1e21_V_per_m2": 18.7, "asymmetry": 0.12, "Vzz_axis": "towards a neighbouring P"}, "F2": {"Vzz_1e21_V_per_m2": 16.8, "asymmetry": 0.25, "Vzz_axis": "towards a neighbouring P"}, "F3": {"Vzz_1e21_V_per_m2": 19.3, "asymmetry": 0.08, "Vzz_axis": "towards a neighbouring P"}, "F4": {"Vzz_1e21_V_per_m2": 19.1, "asymmetry": 0.12, "Vzz_axis": "towards a neighbouring P"}, "F5": {"Vzz_1e21_V_per_m2": 19.4, "asymmetry": 0.05, "Vzz_axis": "towards a neighbouring P"}, "F6": {"Vzz_1e21_V_per_m2": 19.5, "asymmetry": 0.03, "Vzz_axis": "towards a neighbouring P"}, "F7": {"Vzz_1e21_V_per_m2": 17.6, "asymmetry": 0.2, "Vzz_axis": "towards a neighbouring P"}, "F8": {"Vzz_1e21_V_per_m2": 17.0, "asymmetry": 0.23, "Vzz_axis": "towards a neighbouring P"}, "F9": {"Vzz_1e21_V_per_m2": 18.4, "asymmetry": 0.14, "Vzz_axis": "towards a neighbouring P"}, "F10": {"Vzz_1e21_V_per_m2": 17.9, "asymmetry": 0.17, "Vzz_axis": "towards a neighbouring P"}, "F11": {"Vzz_1e21_V_per_m2": 19.5, "asymmetry": 0.01, "Vzz_axis": "towards a neighbouring P"}, "F12": {"Vzz_1e21_V_per_m2": 19.1, "asymmetry": 0.14, "Vzz_axis": "towards a neighbouring P"}}}, "structure": {"cell": {"a": 5.122, "b": 5.277, "c": 9.132, "alpha": 77.72, "beta": 76.1, "gamma": 60.26}, "sites": [["Ra", "1a", 0, 0, 0], ["P", "1a", 0.3569, 0.41, 0.7371], ["P", "1a", 0.3029, 0.2836, 0.2719], ["F", "1a", -0.0185, 0.4681, 0.2056], ["F", "1a", 0.0886, 0.4941, 0.8968], ["F", "1a", 0.1595, 0.7288, 0.6625], ["F", "1a", 0.1773, 0.2747, 0.6881], ["F", "1a", 0.2125, 0.534, 0.3697], ["F", "1a", 0.179, 0.1044, 0.3988], ["F", "1a", 0.4068, 1.0379, 0.1503], ["F", "1a", 0.4418, 0.4625, 0.123], ["F", "1a", 0.5269, 0.5323, 0.8134], ["F", "1a", 0.542, 0.087, 0.8372], ["F", "1a", 0.6165, 0.3194, 0.5986], ["F", "1a", 0.6427, 0.0999, 0.3106]], "relaxed_in": "r²SCAN+rVV10", "starting_structure": "a guess, made by putting other elements into another crystal's structure, with its cell estimated from like compounds, by learned potentials and a fit to DFT's volumes"}, "ground_state": {"method": "r²SCAN+rVV10", "program": "dft", "energy_above_hull_meV_per_atom": 0, "magnetic_order": "none"}, "notes_on_the_results": {"notes": ["By Löwdin's projections, F11's p orbital along the axis of Vzz holds 1.69 electrons, and the two across it 1.93 each on average; F5's p orbital along the axis of Vzz holds 1.69 electrons, and the two across it 1.93 each on average; F6's p orbital along the axis of Vzz holds 1.69 electrons, and the two across it 1.93 each on average. These counts move charge from anions to cations, so they compare only between sites with like neighbours, and to about 0.03 electron. In our tests such counts followed large changes of a gradient, but not always those of about 10%."]}, "run_times": {"this_property": ["r²SCAN+rVV10 single point with electric field gradients (15 atoms, 196 k-points): 41 s on 16 vCPUs (Intel Xeon).", "r²SCAN+rVV10 single point (15 atoms, 196 k-points): 55 s on 16 vCPUs (Intel Xeon).", "Together these used 26 vCPU-minutes."]}}